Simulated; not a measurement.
{"formula": "Fr2Cr3Se6", "space_group": "C2/m", "property": "plasma frequency and Fermi velocity", "method": {"name": "r²SCAN+rVV10", "program": "The DFT code and BoltzTraP2 26.3.1", "known_error": "In our tests on 28 metals, its plasma frequencies missed the measured ones by 13% in the median and were mostly too high, most of all in the magnets Fe and FeSn, at 1.7 and 2.6 times the measured."}, "notes": ["BoltzTraP2 interpolated the bands from 528 irreducible k-points. The sums over the Fermi surface are at 300 K, without spin–orbit coupling. The plasma frequency is Drude's, unscreened. All electrons are taken to have one mean free path λ, which isn't calculated. Correlations that make electrons heavier are left out.", "These are the figures of the magnetic order that is given, and can change much with that order.", "The remaining notes are on the crystal's structure and ground state.", "Nearly all the compounds of Fr from which the hull is built are copies of like elements' compounds, so a missing competing phase is likelier than usual.", "Without a U, r²SCAN+rVV10 can turn an insulating sulfide or selenide with moments into a metal, as r²SCAN did GaV₄S₈ in our tests, though most such metals had no gap in HSE06 either.", "r²SCAN+rVV10 can give a metal moments that are too large, or that the real one lacks, and can choose the wrong order."], "caution": "The crystal's structure or ground state is in some doubt; see the notes after the results.", "values": {"plasma_frequency_eV": 1.45, "rms_fermi_velocity_1e5_m_per_s": 2.63, "resistivity_times_mean_free_path_1e-16_ohm_m2": 63.7, "lowest_plasma_frequency_eV": 0.64, "highest_plasma_frequency_eV": 1.73, "resistivity_times_mean_free_path_along_best_axis_1e-16_ohm_m2": 45.9, "resistivity_times_mean_free_path_along_worst_axis_1e-16_ohm_m2": 271, "spin_polarisation_of_current_percent": 45}, "structure": {"cell": {"a": 6.415, "b": 11.117, "c": 8.763, "beta": 104.17}, "sites": [["Fr", "4g", 0, 0.1666, 0], ["Cr", "2c", 0, 0, 0.5], ["Cr", "4h", 0, 0.3321, 0.5], ["Se", "4i", 0.2831, 0, 0.3374], ["Se", "8j", 0.2229, 0.1647, 0.6628]], "relaxed_in": "r²SCAN+rVV10", "starting_structure": "a guess, made by putting other elements into another crystal's structure, with its cell estimated from like compounds, by learned potentials and a fit to DFT's volumes"}, "ground_state": {"method": "r²SCAN+rVV10", "program": "dft", "energy_above_hull_meV_per_atom": 26, "magnetic_order": "ferromagnetic", "kind_of_order_is_decided_in_this_method": false}, "notes_on_the_results": {"notes": ["The plasma frequency is 1.73 eV along b, 1.71 along a and 0.64 normal to the ab plane, with a root mean square of 1.45.", "The resistivity times λ is 45.9 × 10⁻¹⁶ Ω m² along b, 46.3 at 2° from a and 271 at 2° from the normal to the ab plane, with a harmonic mean of 63.7.", "The mean plasma frequency is 1.24 eV for the majority spin and 0.76 eV for the minority spin, which add in squares. In these sums the two spins have 0.27 and 0.05 states per eV and atom, with root-mean-square velocities of 2.45 and 3.35 × 10⁵ m/s. With one relaxation time, the current's spin polarisation is 45%, in favour of the majority spin.", "The remaining notes are on the crystal's structure and ground state.", "The magnetic order is undecided, since the lowest states are too close to rank with confidence."]}, "run_times": {"this_property": ["r²SCAN+rVV10 single point with band energies, 5 runs (11 atoms, 320 k-points, spin-polarised): from 89 s (bands at 320 k-points) to 4.3 min (bands at 528 k-points) on 16 vCPUs, summing to 14 min.", "BoltzTraP2, band interpolation and Boltzmann transport, 3 runs (11 atoms, 8 bands): from 3 s (75 irreducible k-points) to 3 s (528 irreducible k-points) on 4 vCPUs (Intel Xeon), summing to 9 s.", "Together these used 3.6 vCPU-hours."]}}